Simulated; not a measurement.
{"material": "P3₁21 GeO₂(10-10) on Imma MgB₇(011)", "family": "junctions of semiconductors and insulators", "design": {"substrate": "MgB7", "film": "GeO2 P3_121", "fit": 1}, "method": "One abrupt interface between two stoichiometric slabs in vacuum, at 0 K, with the film strained to the substrate. Indices are on the axes of each space group's standard setting. Each crystal was relaxed beforehand in r²SCAN+rVV10 in VASP. The learned potential PET-MAD ranked its faces and endings, and with D3 chose the arrangement, and but for magnetic metals and some other magnets set the film's thinning and inner displacements and each slab's far face, which DFT holds as they are. r²SCAN+rVV10 in our DFT code (PAW, 480 eV, dipole correction) relaxed up to 6 Å on each side of the interface, and the same atoms of each slab alone, for up to three pairs of endings. The values are those of the pair with the highest work of separation less the cost of its two cuts, which is the potential's less what the bare slabs gain in DFT. Band edges are those of the unstrained bulk crystals in HSE06, plus any spin–orbit shift from r²SCAN in VASP, lined up by the atoms' potentials in each slab's middle, and followed to the interface along any field there.", "check_against_measurements": {"summary": "The valence offsets were compared with published measurements on 103 pairs, whatever face was measured, and the conduction offsets on 40, many of them derived from measured gaps. They were 0.91 and 0.93 eV off (root mean square). Half of the valence offsets were within 0.38 eV, but 19 missed by over 1 eV, and the worst by 3.9 eV. Sorted afterwards, those with a face that is said to be made neutral by a partly filled plane, or with a warning of a field, did no better than predicting no change, and those with a gap of over 6 eV were about 1.2 eV off. The work and the dipole are unchecked. About a fifth of the library was added after this comparison: most of its magnets, ordered alloys and semimetals, every crystal of over 24 atoms, and those with Pr, Nd or a noble gas.", "properties": {"valence offset": {"bar": "missed, with a mean error in a change of 0.92 eV, against a bar of 0.35 and 1.76 for predicting no change", "least_change_taken_as_resolved": "0.95 eV"}, "conduction offset": {"bar": "missed, with a mean error in a change of 0.70 eV, against a bar of 0.35 and 1.42 for predicting no change", "least_change_taken_as_resolved": "0.95 eV"}}}, "known_limit": "Our DFT code often warns that a k-mesh, which is shifted off Γ, lacks the crystal's symmetry. For 107 bulk crystals with that warning, the HSE06 gaps were within 0.1 eV of VASP's. Its effect on the slabs is untested.", "warnings": ["Only those faces of MgB₇ that have small cells were tried, so it may have one of lower energy.", "Nothing tests how far the two crystals would react in time, or whether this interface could be grown. Other faces, endings or oxygen contents can give very different values."], "caution": "Some of these results are doubtful; see the notes after them.", "substrate": {"formula": "MgB7", "space_group": "Imma", "lattice_lengths_A": [5.954, 10.416, 8.092], "face": "(011)", "cells_in_the_ending": 1, "outer_planes_before_relaxing": "MgB₅, B₄ at 1.1 Å, B at 1.3 Å, B at 2.0 Å", "on_the_relaxed_bare_face": "each element's outermost atom lies at a depth of 0.0 Å for B and 0.2 Å for Mg", "hse06_gap_eV": 2.15, "r2scan_rvv10_gap_without_spin_orbit_coupling_eV": 1.67, "spin_orbit_coupling_included": false, "bare_ionisation_energy_eV": 5.92, "bare_electron_affinity_eV": 3.76}, "film": {"formula": "GeO2", "space_group": "P3_121", "lattice_lengths_A": [4.927, 4.927, 5.651], "face": "(10-10)", "cells_in_the_ending": 1, "outer_planes_before_relaxing": "O, GeO at 0.5 Å, GeO at 1.2 Å, O at 1.6 Å", "on_the_relaxed_bare_face": "each element's outermost atom lies at a depth of 0.0 Å for O and 0.7 Å for Ge", "note": "The lattice lengths are the unstrained crystal's, and the bare levels the strained film's.", "hse06_gap_eV": 5.43, "r2scan_rvv10_gap_without_spin_orbit_coupling_eV": 4.14, "spin_orbit_coupling_included": true, "bare_ionisation_energy_eV": 9.35, "bare_electron_affinity_eV": 3.92}, "fit": "3 cells of GeO₂(10-10) on 2 of MgB₇(011), with [1-213] along [1-11], in 78.5 Å² and 327 atoms; the film is strained by −2.0% and −4.0% in the plane and +3.1% along its normal", "values": {"valence_offset_eV": -3.5, "conduction_offset_eV": -0.22, "work_of_separation_J_per_m2": 2.85, "shortest_distance_across_A": 1.46, "interface_dipole_eV": -0.07, "alignment": "staggered (type II), with the lower conduction edge in GeO₂ and the higher valence edge in MgB₇"}, "standard_errors": {}, "definitions": {"valence_offset_eV": "The film's valence edge less the substrate's.", "conduction_offset_eV": "The film's conduction edge less the substrate's.", "work_of_separation_J_per_m2": "The energy to part the interface into two relaxed slabs, with the film still strained.", "shortest_distance_across_A": "The shortest distance between an atom of the substrate and one of the film.", "interface_dipole_eV": "How far joining raises the film's levels against the substrate's, from where a common vacuum level puts them."}, "search": ["the learned potential PET-MAD, with D3's dispersion, relaxed 32 placings of 2 pairs of endings, and has a work of separation of 3.20 J/m² for this one", "MgB₇ ends, before relaxing and in one cell of its face, in MgB₅, B₄ at 1.1 Å, B at 1.3 Å, B at 2.0 Å", "GeO₂ ends, before relaxing and in one cell of its face, in O, GeO at 0.5 Å, GeO at 1.2 Å, O at 1.6 Å", "GeO₂ is chiral, and the search may have laid it in either hand"], "other_endings": ["in the same DFT with GeO₂ ending in O, Ge at 0.4 Å, O at 0.7 Å, O at 1.7 Å, which ranks 0.76 J/m² behind: valence offset −3.54 eV, conduction offset −0.26 eV, dipole +0.35 eV and work of separation 2.09 J/m², with a bare ionisation energy of 9.82 eV for GeO₂ and O–B nearest across (its joined cell's furthest atom, of Mg, moved 1.42 Å; less sure, for next to no gap in the joined cell, states deep in a bare slab's gap, a rearranged joined cell, a rearranged bare slab and the start of a reaction or of mixing)"], "bonding": "shortest distance across 1.46 Å (O–B, the film's atom first); contacts within 1.17 times their covalent radii and 0.7 Å of both atoms' shortest: O–B 6.4 per nm² at 1.46–1.74 Å, O–Mg 2.5 per nm² at 2.01–2.06 Å, Ge–B 3.8 per nm² at 2.02–2.09 Å", "structure": {"cell_A": [[-2.977, 6.595, 0.0], [-8.932, -6.595, 0.0], [0.0, 0.0, 56.0]], "symbols": "B B Mg B B B B B B B B B B B B Mg Mg B B B B B B B B B B B B Mg B B B B Mg B B B B B B B B B B B B Mg Mg B B B B B B B B B B B B Mg B B B B Mg B B B B B B B B B B B B Mg Mg B B B B B B B B B B B B Mg B B B B Mg B B B B B B B B B B B B Mg Mg B B B B B B B B B B B B Mg B B B B Mg B B B B B B B B B B B B Mg Mg B B B B B B B B B B B B Mg B B B B Mg B B B B B B B B B B B B Mg Mg B B B B B B B B B B B B Mg B B O Ge O O O Ge Ge O O O Ge O O O Ge Ge O O O Ge O O O Ge Ge O O O Ge O O O Ge Ge O O O Ge O O O Ge Ge O O O Ge O O O Ge Ge O O O Ge O O O Ge Ge O O O Ge O O O Ge Ge O O O Ge O O O Ge Ge O O O Ge O O O Ge Ge O O O Ge O O O Ge Ge O O O Ge O O O Ge Ge O O O Ge O O O Ge Ge O O O Ge O O O Ge Ge O O O Ge O O O Ge Ge O O", "substrate_atoms": 192, "positions_from_the_learned_potential_A": [[-2.13, 2.18, 7.38], [-3.83, 2.18, 7.38], [-2.95, 4.42, 7.53], [-4.35, 0.4, 7.43], [-1.6, 0.41, 7.43], [-8.93, -0.61, 7.67], [-8.93, -6.31, 7.96], [-2.98, 1.0, 8.3], [-8.02, -3.61, 8.35], [-9.84, -3.61, 8.36], [-8.93, -2.07, 8.59], [-8.93, -4.88, 9.18], [-7.48, -2.5, 9.63], [-10.38, -2.5, 9.64], [-2.98, 4.87, 9.77], [-10.45, -0.09, 9.73], [-7.42, -0.09, 9.73], [-2.98, 1.47, 10.07], [-1.47, 2.37, 10.02], [-4.49, 2.37, 10.02], [-8.93, -1.79, 10.44], [-8.93, -4.62, 11.02], [-9.85, -3.07, 11.29], [-8.01, -3.07, 11.29], [-2.98, 5.56, 11.37], [-8.93, -0.21, 11.33], [-8.93, -5.96, 12.11], [-10.44, -0.43, 12.23], [-7.43, -0.43, 12.23], [-2.98, 1.88, 12.28], [-3.9, 4.41, 12.38], [-2.05, 4.41, 12.38], [-5.03, 0.48, 13.65], [-0.93, 0.48, 13.65], [-8.93, -3.58, 13.74], [-7.43, -1.27, 13.8], [-10.44, -1.27, 13.8], [-2.98, 4.25, 13.92], [-8.93, -1.45, 14.66], [-2.98, 5.94, 14.67], [-2.05, 1.35, 14.75], [-3.9, 1.35, 14.75], [-2.98, 2.88, 14.99], [-2.98, 0.07, 15.61], [-1.51, 2.5, 15.99], [-4.45, 2.5, 15.99], [-8.93, -3.23, 16.04], [-7.44, -1.67, 16.21], [-10.42, -1.67, 16.21], [-2.98, 6.49, 16.38], [-4.45, 0.77, 16.42], [-1.51, 0.77, 16.42], [-2.98, 3.19, 16.81], [-2.98, 0.38, 17.43], [-3.9, 1.92, 17.66], [-2.05, 1.92, 17.66], [-8.93, -2.68, 17.75], [-2.98, 4.71, 17.76], [-8.93, -0.99, 18.5], [-7.46, -2.06, 18.62], [-10.4, -2.06, 18.62], [-8.93, -6.35, 18.67], [-9.86, -3.82, 18.77], [-8.0, -3.82, 18.77], [-8.0, -1.15, 20.04], [-9.86, -1.15, 20.04], [-2.98, 1.38, 20.13], [-10.4, -2.9, 20.19], [-7.46, -2.9, 20.19], [-8.93, -3.97, 20.31], [-2.98, 3.49, 21.05], [-8.93, -2.28, 21.06], [-10.98, -0.27, 21.13], [-6.88, -0.28, 21.15], [-8.93, -5.32, 21.37], [-2.99, 5.06, 21.96], [-4.48, 0.88, 22.37], [-1.48, 0.9, 22.35], [-2.98, 1.8, 22.38], [-10.42, -3.25, 22.58], [-4.51, 3.32, 22.55], [-8.93, -1.73, 22.86], [-7.41, -0.86, 22.83], [-10.45, -0.85, 22.8], [-8.94, -5.03, 23.19], [-3.01, 5.36, 23.76], [-0.96, 0.31, 23.99], [-4.99, 0.31, 24.02], [-2.97, 2.35, 24.15], [-8.93, -3.37, 24.16], [-3.01, 4.02, 24.82], [-1.5, 2.98, 24.97], [-4.41, 2.93, 24.88], [-8.25, -1.43, 25.38], [-3.87, 1.16, 25.08], [-2.1, 1.12, 25.05], [-8.08, 2.18, 7.38], [-6.8, -4.42, 7.38], [-5.93, -2.18, 7.53], [-10.31, 0.4, 7.43], [-7.55, 0.41, 7.43], [-2.98, -0.61, 7.67], [-5.95, 0.29, 7.96], [-8.93, 1.0, 8.3], [-5.04, 2.99, 8.35], [-6.86, 2.99, 8.36], [-2.98, -2.07, 8.59], [-5.96, 1.72, 9.18], [-4.5, 4.09, 9.63], [-4.43, -2.5, 9.64], [-5.95, -1.73, 9.77], [-4.49, -0.09, 9.73], [-1.47, -0.09, 9.73], [-8.93, 1.47, 10.07], [-7.42, 2.37, 10.02], [-7.47, -4.23, 10.02], [-2.98, -1.79, 10.44], [-5.95, 1.98, 11.02], [-6.87, 3.52, 11.29], [-5.03, 3.52, 11.29], [-5.95, -1.04, 11.37], [-2.98, -0.21, 11.33], [-5.95, 0.64, 12.11], [-4.48, -0.43, 12.23], [-1.47, -0.43, 12.23], [-8.93, 1.88, 12.28], [-6.88, -2.19, 12.38], [-5.03, -2.19, 12.38], [-10.98, 0.48, 13.65], [-6.88, 0.48, 13.65], [-5.95, 3.01, 13.74], [-4.45, 5.32, 13.8], [-4.48, -1.27, 13.8], [-5.95, -2.34, 13.92], [-2.98, -1.45, 14.66], [-5.95, -0.66, 14.67], [-8.0, 1.35, 14.75], [-9.86, 1.35, 14.75], [-5.95, -3.72, 14.99], [-8.93, 0.07, 15.61], [-7.46, 2.5, 15.99], [-7.43, -4.1, 15.99], [-5.95, 3.37, 16.04], [-4.47, 4.93, 16.21], [-4.47, -1.67, 16.21], [-5.95, -0.11, 16.38], [-10.4, 0.77, 16.42], [-7.46, 0.77, 16.42], [-5.95, -3.41, 16.81], [-8.93, 0.38, 17.43], [-6.88, -4.68, 17.66], [-8.0, 1.92, 17.66], [-5.95, 3.92, 17.75], [-5.95, -1.89, 17.76], [-2.98, -0.99, 18.5], [-4.48, 4.53, 18.62], [-4.45, -2.06, 18.62], [-5.95, 0.25, 18.67], [-6.88, 2.78, 18.77], [-5.03, 2.78, 18.77], [-2.05, -1.15, 20.04], [-3.9, -1.15, 20.04], [-8.93, 1.38, 20.13], [-4.45, -2.9, 20.19], [-4.48, 3.69, 20.19], [-5.95, 2.62, 20.31], [-5.95, -3.1, 21.06], [-5.96, 4.31, 21.05], [-5.03, -0.27, 21.13], [-0.93, -0.26, 21.11], [-5.96, 1.26, 21.38], [-5.95, -1.55, 22.0], [-10.45, 0.87, 22.38], [-7.42, 0.86, 22.39], [-8.94, 1.73, 22.43], [-4.49, -3.27, 22.65], [-7.45, -3.29, 22.58], [-2.99, -1.71, 22.74], [-1.48, -0.83, 22.76], [-4.48, -0.85, 22.8], [-5.95, 1.55, 23.19], [-5.93, -1.25, 23.83], [-6.83, 0.3, 24.04], [-11.05, 0.27, 24.01], [-6.01, -4.38, 24.23], [-5.96, 3.09, 24.21], [-5.92, -2.71, 24.86], [-7.48, 2.8, 24.96], [-7.43, -3.64, 25.01], [-2.84, -1.21, 25.02], [-10.09, 1.17, 25.04], [-7.8, 1.13, 25.21], [-5.87, -4.21, 48.62], [-10.17, -2.38, 47.19], [-7.49, 0.5, 46.71], [-10.1, -1.29, 45.81], [-7.49, -1.92, 45.3], [-7.2, -0.21, 45.15], [-11.41, -0.98, 44.69], [-5.51, -0.17, 44.67], [-8.21, 0.53, 43.93], [-10.75, -0.65, 43.12], [-9.1, -0.28, 42.67], [-8.3, -1.78, 42.27], [-9.14, 0.8, 41.31], [-6.45, 0.2, 40.91], [-8.16, -2.5, 40.7], [-7.47, -5.46, 40.2], [-6.57, -2.4, 39.98], [-9.3, -1.74, 39.6], [-9.79, 1.51, 38.64], [-10.12, -2.49, 38.26], [-7.31, 0.42, 37.88], [-10.13, -1.4, 36.91], [-7.44, -2.0, 36.51], [-7.17, -0.3, 36.3], [-2.5, 5.53, 35.8], [-5.58, -0.2, 35.58], [-8.31, 0.45, 35.21], [-10.78, -0.69, 34.24], [-9.13, -0.29, 33.86], [-8.3, -1.78, 33.48], [-9.14, 0.8, 32.51], [-6.45, 0.2, 32.12], [-8.16, -2.5, 31.9], [-7.48, -5.46, 31.42], [-6.55, -2.41, 31.23], [-9.13, -1.97, 30.5], [-6.9, -4.92, 29.86], [-10.03, -2.83, 29.28], [-7.61, 0.46, 29.21], [-10.15, -1.98, 27.71], [-7.31, -1.89, 27.31], [-7.15, -0.16, 27.69], [-2.72, 4.69, 26.74], [-5.45, -0.34, 27.15], [-8.27, 0.39, 26.41], [-3.88, 0.19, 48.62], [-8.19, 2.02, 47.19], [-2.52, -1.69, 46.71], [-5.14, -3.49, 45.81], [-5.51, 2.48, 45.3], [-5.21, 4.19, 45.15], [-6.45, -3.17, 44.69], [-3.53, 4.23, 44.67], [-3.24, -1.67, 43.93], [-5.79, -2.84, 43.12], [-4.14, -2.48, 42.67], [-6.32, 2.62, 42.27], [-4.18, -1.4, 41.31], [-4.47, 4.59, 40.91], [-6.18, 1.9, 40.7], [-5.48, -1.07, 40.2], [-4.59, 2.0, 39.98], [-7.31, 2.65, 39.6], [-4.83, -0.69, 38.64], [-8.13, 1.91, 38.26], [-5.32, 4.81, 37.88], [-5.17, -3.59, 36.91], [-5.46, 2.4, 36.51], [-5.19, 4.1, 36.3], [-6.47, -3.26, 35.8], [-3.6, 4.2, 35.58], [-3.34, -1.74, 35.21], [-5.82, -2.89, 34.24], [-4.16, -2.49, 33.86], [-6.32, 2.62, 33.48], [-4.18, -1.4, 32.51], [-4.47, 4.59, 32.12], [-6.18, 1.9, 31.9], [-5.49, -1.07, 31.45], [-4.61, 2.03, 31.15], [-7.3, 2.71, 30.82], [-4.92, -0.59, 29.87], [-8.24, 2.09, 29.51], [-5.49, 4.72, 29.39], [-5.06, -3.29, 28.26], [-5.79, 2.02, 27.86], [-5.57, 3.77, 27.95], [-5.44, -2.26, 26.84], [-3.87, 3.58, 27.51], [-3.49, -1.88, 26.76], [-10.83, -2.01, 48.62], [-3.23, -0.18, 47.19], [-9.47, -3.89, 46.71], [-3.15, 0.91, 45.81], [-0.55, 0.28, 45.3], [-9.18, -4.6, 45.15], [-4.46, 1.22, 44.69], [-7.5, -4.57, 44.67], [-1.26, 2.73, 43.93], [-3.8, 1.55, 43.12], [-2.15, 1.92, 42.67], [-1.36, 0.42, 42.27], [-2.19, 3.0, 41.31], [-8.44, -4.2, 40.91], [-1.22, -0.3, 40.7], [-3.5, 3.33, 40.2], [-11.54, -0.2, 39.98], [-2.35, 0.45, 39.6], [-2.84, 3.71, 38.64], [-3.17, -0.29, 38.26], [-9.29, -3.98, 37.88], [-3.19, 0.8, 36.91], [-0.5, 0.2, 36.51], [-9.16, -4.7, 36.3], [-4.49, 1.13, 35.8], [-7.57, -4.6, 35.58], [-1.36, 2.65, 35.21], [-3.84, 1.51, 34.24], [-2.18, 1.91, 33.86], [-1.35, 0.42, 33.48], [-2.19, 3.0, 32.51], [-8.44, -4.2, 32.12], [-1.22, -0.3, 31.9], [-3.48, 3.33, 31.41], [-11.52, -0.21, 31.18], [-2.33, 0.5, 30.83], [-2.72, 3.58, 29.86], [-3.23, -0.27, 29.56], [-9.29, -4.37, 28.75], [-3.09, 0.79, 28.19], [-3.33, 6.33, 27.19], [-9.09, -5.15, 27.23], [-4.36, 1.25, 27.05], [-7.58, -4.68, 26.23], [-1.51, 2.02, 26.15]], "relaxed_positions_A": [[-2.13, 2.18, 7.38], [-3.83, 2.18, 7.38], [-2.95, 4.42, 7.53], [-4.35, 0.4, 7.43], [-1.6, 0.41, 7.43], [-8.93, -0.61, 7.67], [-8.93, -6.31, 7.96], [-2.98, 1.0, 8.3], [-8.02, -3.61, 8.35], [-9.84, -3.61, 8.36], [-8.93, -2.07, 8.59], [-8.93, -4.88, 9.18], [-7.48, -2.5, 9.63], [-10.38, -2.5, 9.64], [-2.98, 4.87, 9.77], [-10.45, -0.09, 9.73], [-7.42, -0.09, 9.73], [-2.98, 1.47, 10.07], [-1.47, 2.37, 10.02], [-4.49, 2.37, 10.02], [-8.93, -1.79, 10.44], [-8.93, -4.62, 11.02], [-9.85, -3.07, 11.29], [-8.01, -3.07, 11.29], [-2.98, 5.56, 11.37], [-8.93, -0.21, 11.33], [-8.93, -5.96, 12.11], [-10.44, -0.43, 12.23], [-7.43, -0.43, 12.23], [-2.98, 1.88, 12.28], [-3.9, 4.41, 12.38], [-2.05, 4.41, 12.38], [-5.03, 0.48, 13.65], [-0.93, 0.48, 13.65], [-8.93, -3.58, 13.74], [-7.43, -1.27, 13.8], [-10.44, -1.27, 13.8], [-2.98, 4.25, 13.92], [-8.93, -1.45, 14.66], [-2.98, 5.94, 14.67], [-2.05, 1.35, 14.75], [-3.9, 1.35, 14.75], [-2.98, 2.88, 14.99], [-2.98, 0.07, 15.61], [-1.51, 2.5, 15.99], [-4.45, 2.5, 15.99], [-8.93, -3.23, 16.04], [-7.44, -1.67, 16.21], [-10.42, -1.67, 16.21], [-2.98, 6.49, 16.38], [-4.45, 0.77, 16.42], [-1.51, 0.77, 16.42], [-2.98, 3.19, 16.81], [-2.98, 0.38, 17.43], [-3.9, 1.92, 17.66], [-2.05, 1.92, 17.66], [-8.93, -2.68, 17.75], [-2.98, 4.71, 17.76], [-8.93, -0.99, 18.5], [-7.46, -2.06, 18.62], [-10.4, -2.06, 18.62], [-8.93, -6.35, 18.67], [-9.86, -3.82, 18.77], [-8.0, -3.82, 18.77], [-8.0, -1.15, 20.04], [-9.86, -1.15, 20.04], [-2.98, 1.38, 20.13], [-10.4, -2.9, 20.19], [-7.46, -2.9, 20.19], [-8.93, -3.97, 20.31], [-2.98, 3.52, 21.05], [-8.93, -2.29, 21.06], [-10.98, -0.27, 21.13], [-6.88, -0.28, 21.15], [-8.93, -5.34, 21.36], [-2.98, 5.05, 21.98], [-4.48, 0.88, 22.39], [-1.48, 0.88, 22.37], [-2.98, 1.77, 22.44], [-10.43, -3.26, 22.63], [-4.5, 3.3, 22.56], [-8.93, -1.72, 22.8], [-7.4, -0.87, 22.81], [-10.44, -0.86, 22.81], [-8.95, -5.05, 23.2], [-2.99, 5.34, 23.77], [-0.95, 0.28, 24.01], [-4.99, 0.29, 24.03], [-2.96, 2.32, 24.24], [-8.93, -3.46, 24.2], [-2.99, 4.01, 24.87], [-1.48, 2.92, 25.02], [-4.41, 2.93, 24.9], [-8.31, -1.38, 25.11], [-3.88, 1.1, 25.14], [-2.09, 1.07, 25.1], [-8.08, 2.18, 7.38], [-6.8, -4.42, 7.38], [-5.93, -2.18, 7.53], [-10.31, 0.4, 7.43], [-7.55, 0.41, 7.43], [-2.98, -0.61, 7.67], [-5.95, 0.29, 7.96], [-8.93, 1.0, 8.3], [-5.04, 2.99, 8.35], [-6.86, 2.99, 8.36], [-2.98, -2.07, 8.59], [-5.96, 1.72, 9.18], [-4.5, 4.09, 9.63], [-4.43, -2.5, 9.64], [-5.95, -1.73, 9.77], [-4.49, -0.09, 9.73], [-1.47, -0.09, 9.73], [-8.93, 1.47, 10.07], [-7.42, 2.37, 10.02], [-7.47, -4.23, 10.02], [-2.98, -1.79, 10.44], [-5.95, 1.98, 11.02], [-6.87, 3.52, 11.29], [-5.03, 3.52, 11.29], [-5.95, -1.04, 11.37], [-2.98, -0.21, 11.33], [-5.95, 0.64, 12.11], [-4.48, -0.43, 12.23], [-1.47, -0.43, 12.23], [-8.93, 1.88, 12.28], [-6.88, -2.19, 12.38], [-5.03, -2.19, 12.38], [-10.98, 0.48, 13.65], [-6.88, 0.48, 13.65], [-5.95, 3.01, 13.74], [-4.45, 5.32, 13.8], [-4.48, -1.27, 13.8], [-5.95, -2.34, 13.92], [-2.98, -1.45, 14.66], [-5.95, -0.66, 14.67], [-8.0, 1.35, 14.75], [-9.86, 1.35, 14.75], [-5.95, -3.72, 14.99], [-8.93, 0.07, 15.61], [-7.46, 2.5, 15.99], [-7.43, -4.1, 15.99], [-5.95, 3.37, 16.04], [-4.47, 4.93, 16.21], [-4.47, -1.67, 16.21], [-5.95, -0.11, 16.38], [-10.4, 0.77, 16.42], [-7.46, 0.77, 16.42], [-5.95, -3.41, 16.81], [-8.93, 0.38, 17.43], [-6.88, -4.68, 17.66], [-8.0, 1.92, 17.66], [-5.95, 3.92, 17.75], [-5.95, -1.89, 17.76], [-2.98, -0.99, 18.5], [-4.48, 4.53, 18.62], [-4.45, -2.06, 18.62], [-5.95, 0.25, 18.67], [-6.88, 2.78, 18.77], [-5.03, 2.78, 18.77], [-2.05, -1.15, 20.04], [-3.9, -1.15, 20.04], [-8.93, 1.38, 20.13], [-4.45, -2.9, 20.19], [-4.48, 3.69, 20.19], [-5.95, 2.62, 20.31], [-5.94, -3.06, 21.05], [-5.97, 4.3, 21.05], [-5.02, -0.27, 21.14], [-0.94, -0.26, 21.12], [-5.96, 1.26, 21.38], [-5.95, -1.55, 22.0], [-10.45, 0.86, 22.39], [-7.41, 0.86, 22.41], [-8.93, 1.7, 22.51], [-4.52, -3.27, 22.71], [-7.46, -3.33, 22.56], [-2.98, -1.71, 22.73], [-1.48, -0.85, 22.78], [-4.47, -0.85, 22.8], [-5.95, 1.53, 23.21], [-5.91, -1.27, 23.83], [-6.82, 0.28, 24.05], [-11.06, 0.25, 24.03], [-6.02, -4.41, 24.29], [-5.95, 3.04, 24.24], [-5.93, -2.71, 24.92], [-7.45, 2.72, 25.04], [-7.42, -3.6, 25.04], [-2.9, -1.28, 25.01], [-10.15, 1.19, 25.1], [-7.77, 1.07, 25.28], [-5.88, -4.31, 48.66], [-10.19, -2.47, 47.23], [-7.5, 0.41, 46.75], [-10.12, -1.39, 45.85], [-7.51, -2.01, 45.34], [-7.21, -0.31, 45.19], [-11.43, -1.07, 44.73], [-5.53, -0.27, 44.71], [-8.22, 0.43, 43.97], [-10.77, -0.74, 43.16], [-9.12, -0.37, 42.71], [-8.32, -1.87, 42.31], [-9.16, 0.7, 41.35], [-6.47, 0.1, 40.95], [-8.18, -2.6, 40.74], [-7.48, -5.56, 40.24], [-6.59, -2.5, 40.02], [-9.32, -1.84, 39.65], [-9.81, 1.41, 38.68], [-10.13, -2.59, 38.3], [-7.32, 0.32, 37.92], [-10.15, -1.49, 36.95], [-7.46, -2.1, 36.56], [-7.19, -0.4, 36.34], [-2.52, 5.43, 35.84], [-5.6, -0.3, 35.62], [-8.32, 0.36, 35.25], [-10.8, -0.78, 34.28], [-9.14, -0.39, 33.9], [-8.32, -1.88, 33.52], [-9.16, 0.7, 32.55], [-6.47, 0.1, 32.16], [-8.18, -2.6, 31.94], [-7.49, -5.55, 31.45], [-6.56, -2.51, 31.29], [-9.17, -2.04, 30.59], [-6.9, -5.0, 29.9], [-10.04, -2.88, 29.31], [-7.62, 0.36, 29.27], [-10.18, -2.0, 27.8], [-7.25, -2.09, 27.61], [-7.2, -0.35, 27.77], [-2.75, 4.66, 26.8], [-5.5, -0.43, 27.19], [-8.24, 0.21, 26.43], [-3.9, 0.09, 48.66], [-8.21, 1.92, 47.23], [-2.54, -1.79, 46.75], [-5.16, -3.59, 45.85], [-5.52, 2.38, 45.34], [-5.23, 4.09, 45.19], [-6.46, -3.27, 44.73], [-3.55, 4.13, 44.71], [-3.26, -1.77, 43.97], [-5.8, -2.94, 43.16], [-4.15, -2.57, 42.71], [-6.34, 2.52, 42.31], [-4.19, -1.49, 41.35], [-4.48, 4.5, 40.95], [-6.19, 1.8, 40.74], [-5.5, -1.16, 40.24], [-4.61, 1.9, 40.02], [-7.33, 2.56, 39.65], [-4.84, -0.78, 38.68], [-8.15, 1.81, 38.3], [-5.34, 4.72, 37.92], [-5.19, -3.69, 36.95], [-5.47, 2.3, 36.56], [-5.2, 4.0, 36.34], [-6.49, -3.36, 35.84], [-3.61, 4.1, 35.62], [-3.36, -1.84, 35.25], [-5.84, -2.98, 34.28], [-4.18, -2.59, 33.9], [-6.33, 2.52, 33.52], [-4.19, -1.49, 32.55], [-4.48, 4.5, 32.16], [-6.19, 1.8, 31.94], [-5.5, -1.16, 31.47], [-4.61, 1.92, 31.22], [-7.33, 2.6, 30.9], [-4.92, -0.68, 29.92], [-8.22, 1.99, 29.55], [-5.49, 4.63, 29.46], [-4.97, -3.38, 28.34], [-5.75, 1.93, 27.96], [-5.58, 3.68, 27.99], [-5.47, -2.36, 26.92], [-3.88, 3.53, 27.55], [-3.5, -1.94, 26.82], [-10.84, -2.11, 48.66], [-3.24, -0.28, 47.23], [-9.49, -3.99, 46.75], [-3.17, 0.81, 45.85], [-0.56, 0.18, 45.34], [-9.2, -4.7, 45.19], [-4.48, 1.12, 44.73], [-7.51, -4.67, 44.71], [-1.27, 2.63, 43.97], [-3.82, 1.45, 43.16], [-2.17, 1.82, 42.71], [-1.37, 0.33, 42.31], [-2.21, 2.9, 41.35], [-8.45, -4.3, 40.95], [-1.23, -0.4, 40.74], [-3.51, 3.23, 40.24], [-11.55, -0.3, 40.02], [-2.37, 0.36, 39.65], [-2.86, 3.61, 38.68], [-3.19, -0.39, 38.3], [-9.31, -4.08, 37.92], [-3.2, 0.7, 36.95], [-0.51, 0.1, 36.56], [-9.17, -4.8, 36.34], [-4.51, 1.04, 35.84], [-7.58, -4.69, 35.62], [-1.38, 2.56, 35.25], [-3.85, 1.41, 34.28], [-2.2, 1.81, 33.9], [-1.37, 0.32, 33.52], [-2.21, 2.9, 32.55], [-8.45, -4.3, 32.16], [-1.23, -0.4, 31.94], [-3.49, 3.24, 31.44], [-11.53, -0.31, 31.24], [-2.35, 0.41, 30.88], [-2.73, 3.49, 29.91], [-3.23, -0.37, 29.6], [-9.29, -4.42, 28.82], [-3.11, 0.71, 28.25], [-3.34, 6.3, 27.31], [-9.09, -5.19, 27.28], [-4.39, 1.11, 27.09], [-7.56, -4.75, 26.34], [-1.5, 1.98, 26.22]], "largest_force_eV_per_A": 0.064}, "notes_on_the_results": {"warnings": ["Alone, the slab of MgB₇ has states deep in its gap, as a face that isn't fully reconstructed does. Its bare levels, the dipole and the work may therefore be far from a real surface's, and so may the line-up where the crystals hardly bond.", "Alone, the slab of GeO₂ has states deep in its gap, as a face that isn't fully reconstructed does. Its bare levels, the dipole and the work may therefore be far from a real surface's, and so may the line-up where the crystals hardly bond.", "The joined cell has next to no gap in r²SCAN, so the offsets depend on how the states there are filled.", "The joined cell has rearranged, moving an atom of Ge in GeO₂ by 1.4 Å, and another search could end elsewhere.", "The crystals have begun to react or mix, and the values include that. These atoms have lost at least half of their shortest bonds to their own crystal, and are bonded to the other: 1 O of GeO₂ (from Ge to B).", "Alone, the slab of GeO₂ has rearranged, moving an atom of O by 2.7 Å. Its bare levels are that slab's, and the work is measured against it."]}, "run_times": ["structure search with the learned potential PET-MAD and D3 (327 atoms): 1,119 s on 16 vCPUs (Intel Xeon).", "r²SCAN+rVV10 potentials and edges of a bulk crystal in our DFT code, 2 runs (9 to 32 atoms): 4 to 11 s each on 16 vCPUs (AMD EPYC, Intel Xeon).", "HSE06 band edges of a bulk crystal in our DFT code, 2 runs (9 to 32 atoms): 9 to 22 s each on 16 vCPUs (AMD EPYC, Intel Xeon).", "r²SCAN+rVV10 relaxation of a slab in our DFT code, 5 runs (135 to 327 atoms): 163 to 1,249 s each on 16 vCPUs (AMD EPYC).", "r²SCAN+rVV10 single point of a slab in our DFT code, 5 runs (135 to 327 atoms): 67 to 428 s each on 16 vCPUs (AMD EPYC, Intel Xeon)."]}